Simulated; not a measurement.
{"formula": "RaMnPoO6", "space_group": "P312", "property": "band gap", "method": {"name": "HSE06, without phonons or spin–orbit coupling, but for the values that name the coupling", "program": "dft", "known_error": "In our tests on 44 magnetic insulators of 3d metals, HSE06 missed the measured gap, mostly an edge of absorption, by 0.7 eV on average, and was usually too wide."}, "notes": ["Whether the gap is direct is judged in the zone of the magnetic cell, which is twice as large as the crystal's primitive cell and folds its bands.", "Excitations within a partly filled d shell can absorb light far below this gap.", "That is with the moments along c, and is only an estimate, since a magnet's band edges may be other states in the two methods.", "The remaining notes are on the crystal's structure and ground state.", "Nearly all the compounds of Po and Ra from which the hull is built are copies of like elements' compounds, so a missing competing phase is likelier than usual.", "r²SCAN can choose the wrong magnetic order, or give one to a crystal that really has none."], "caution": "The crystal's structure or ground state is in some doubt; see the notes after the results.", "structure": {"cell": {"a": 5.27, "c": 5.994}, "sites": [["Ra", "1a", 0, 0, 0], ["Mn", "1d", "1/3", "2/3", 0.5], ["Po", "1f", "2/3", "1/3", 0.5], ["O", "6l", 0.021, 0.3971, 0.6865]], "relaxed_in": "r²SCAN", "starting_structure": "a guess, made by putting other elements into another crystal's structure, with its cell estimated from like compounds, by learned potentials and a fit to DFT's volumes"}, "values": {"band_gap_eV": 2.92, "gap_type": "indirect", "least_direct_gap_eV": 2.97, "band_gap_with_spin_orbit_eV": 2.92}, "ground_state": {"method": "r²SCAN", "program": "dft", "energy_above_hull_meV_per_atom": 59, "band_gap_eV": 1.6, "band_gap_with_spin_orbit_eV": 1.6, "magnetic_order": "antiferromagnetic"}, "notes_on_the_results": {"notes": ["Spin–orbit coupling doesn't change the gap in r²SCAN on this structure, and so is taken not to change HSE06's.", "The remaining notes are on the crystal's structure and ground state.", "A non-collinear magnetic order, of which none was calculated, is likely to be lower."]}, "run_times": {"this_property": ["HSE06 single point with band energies (18 atoms, 24 k-points, bands at 5 k-points, spin-polarised): 66 s on 32 vCPUs (Intel Xeon)."]}}